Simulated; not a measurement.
{"material": "Fddd TiGe₂(001) on Fm-3m CaSe(100)", "family": "metals on semiconductors and insulators", "design": {"substrate": "CaSe", "film": "TiGe2", "fit": 1}, "method": "One abrupt interface between two stoichiometric slabs in vacuum, at 0 K, with the film strained to the substrate. Indices are on the axes of each space group's standard setting. Each crystal was relaxed beforehand in r²SCAN+rVV10 in VASP. The learned potential PET-MAD ranked its faces and endings, and with D3 chose the arrangement, and but for magnetic metals and some other magnets set the film's thinning and inner displacements and each slab's far face, which DFT holds as they are. r²SCAN+rVV10 in our DFT code (PAW, 480 eV, dipole correction) relaxed up to 6 Å on each side of the interface, and the same atoms of each slab alone, for up to three pairs of endings. The values are those of the pair with the highest work of separation less the cost of its two cuts, which is the potential's less what the bare slabs gain in DFT. Band edges are those of the unstrained bulk crystals in HSE06, plus any spin–orbit shift from r²SCAN in VASP, lined up by the atoms' potentials in each slab's middle, and followed to the interface along any field there.", "check_against_measurements": {"summary": "The barriers were compared with published measurements on 249 pairs, whatever face was measured and with a pair's two barriers related by its measured gap, and were 0.45 eV off for electrons and 0.53 for holes (root mean square), with the largest misses on wide gaps. Their differences between two substrates under one metal beat predicting none, though for electrons only narrowly without the gaps of over 5 eV, but those between two metals on one substrate didn't: they were 0.44 eV off against 0.38, though 70% of those measured at 0.2 eV or more had the right sign. The works were compared with those of 62 pairs, mostly from liquid drops on ceramics or glass and then raised by 28% (the median by which the solid metals' calculated surface energies exceed their liquids' measured surface tensions), and were 0.76 J/m² too high on average, most of all on nitrides, SiC and diamond, and their differences were worse than predicting none (1.04 against 0.54 J/m²). The dipole is unchecked. Where two metals' barriers were calculated to differ by 0.65 eV or more, the measured difference was typically a third of that, so a ranking of metals is the calculation's, and may not hold in real contacts. The 25 electron barriers that were calculated at 0.6 eV or less, with 1.5 eV or more for holes, were 0.5 eV too low on average. About a fifth of the library was added after this comparison: most of its magnets, ordered alloys and semimetals, every crystal of over 24 atoms, and those with Pr, Nd or a noble gas. Eleven electron barriers with those metals, seven of them Cr's, were then 0.77 eV off, or 0.43 without Cr on BN, which was 2.2 eV too low. Three more were stopped unfinished.", "properties": {"electron barrier": {"bar": "missed, with an error in a change of substrate of 0.63 eV, against a bar of 0.40 and 1.31 for predicting no change", "least_change_taken_as_resolved": "0.65 eV"}, "hole barrier": {"bar": "missed, with an error in a change of substrate of 0.80 eV, against a bar of 0.40 and 1.71 for predicting no change", "least_change_taken_as_resolved": "0.8 eV"}}, "failed": {"a barrier's change between two metals on one substrate": "an error of 0.44 eV, against a bar of 0.40 and 0.38 for predicting no change", "work of separation": "an error in a change of 1.04 J/m², against a bar of 0.45 and 0.54 for predicting no change"}}, "known_limit": "Against measurements of liquid metals on crystals with a gap, this method's works of separation did worse than predicting no change. They are those of ideal, clean faces, and can be many times the measured ones, above all on diamond, SiC and nitrides. Our DFT code often warns that a k-mesh, which is shifted off Γ, lacks the crystal's symmetry. For 107 bulk crystals with that warning, the HSE06 gaps were within 0.1 eV of VASP's. Its effect on the slabs is untested.", "warnings": ["Nothing tests how far the two crystals would react in time, or whether this interface could be grown. Other faces, endings or oxygen contents can give very different values."], "substrate": {"formula": "CaSe", "space_group": "Fm-3m", "lattice_lengths_A": [5.92, 5.92, 5.92], "face": "(100)", "cells_in_the_ending": 1, "outer_planes_before_relaxing": "CaSe, CaSe at 3.0 Å", "on_the_relaxed_bare_face": "each element's outermost atom lies at a depth of 0.0 Å for Se and 0.1 Å for Ca", "hse06_gap_eV": 2.85, "r2scan_rvv10_gap_without_spin_orbit_coupling_eV": 2.46, "spin_orbit_coupling_included": true, "bare_ionisation_energy_eV": 5.03, "bare_electron_affinity_eV": 2.19}, "film": {"formula": "TiGe2", "space_group": "Fddd", "lattice_lengths_A": [5.016, 8.589, 8.74], "face": "(001)", "cells_in_the_ending": 1, "outer_planes_before_relaxing": "TiGe₂, TiGe₂ at 2.2 Å", "on_the_relaxed_bare_face": "each element's outermost atom lies at a depth of 0.0 Å for Ge and 0.7 Å for Ti", "note": "The lattice lengths are the unstrained crystal's, and the bare levels the strained film's.", "bare_work_function_eV": 4.34}, "fit": "5 cells of TiGe₂(001) on 6 of CaSe(100), with [010] along [011], in 105.2 Å² and 174 atoms; the film is strained by +0.2% and −2.5% in the plane and +0.7% along its normal", "values": {"electron_barrier_eV": 1.02, "hole_barrier_eV": 1.83, "work_of_separation_J_per_m2": 0.88, "shortest_distance_across_A": 2.7, "interface_dipole_eV": 1.14}, "standard_errors": {}, "definitions": {"electron_barrier_eV": "The substrate's conduction edge less the Fermi level.", "hole_barrier_eV": "The Fermi level less the substrate's valence edge.", "work_of_separation_J_per_m2": "The energy to part the interface into two relaxed slabs, with the film still strained.", "shortest_distance_across_A": "The shortest distance between an atom of the substrate and one of the film.", "interface_dipole_eV": "How far joining raises the film's levels against the substrate's, from where a common vacuum level puts them."}, "search": ["the learned potential PET-MAD, with D3's dispersion, relaxed 32 placings, and has a work of separation of 0.95 J/m² for this one", "CaSe ends, before relaxing and in one cell of its face, in CaSe, CaSe at 3.0 Å", "TiGe₂ ends, before relaxing and in one cell of its face, in TiGe₂, TiGe₂ at 2.2 Å"], "other_endings": [], "bonding": "shortest distance across 2.70 Å (Ti–Se, the film's atom first); contacts within 1.17 times their covalent radii and 0.7 Å of both atoms' shortest: Ti–Se 4.8 per nm² at 2.70–3.15 Å, Ge–Ca 9.5 per nm² at 3.08–3.38 Å, Ti–Ca 3.8 per nm² at 3.67–3.68 Å", "structure": {"cell_A": [[-8.373, 0.0, 0.0], [-4.186, -12.559, 0.0], [0.0, 0.0, 44.8]], "symbols": "Ca Se Ca Se Ca Se Ca Se Ca Se Ca Se Ca Se Ca Se Ca Se Ca Se Ca Se Ca Se Ca Se Ca Se Ca Se Ca Se Ca Se Ca Se Ca Se Ca Se Ca Se Ca Se Ca Se Ca Se Ca Se Ca Se Ca Se Ca Se Ca Se Ca Se Ca Se Ca Se Ca Se Ca Se Ca Se Ca Se Ca Se Ca Se Ca Se Ca Se Ca Se Ca Se Ti Ge Ge Ti Ge Ge Ti Ge Ge Ti Ge Ge Ti Ge Ge Ti Ge Ge Ti Ge Ge Ti Ge Ge Ti Ge Ge Ti Ge Ge Ti Ge Ge Ti Ge Ge Ti Ge Ge Ti Ge Ge Ti Ge Ge Ti Ge Ge Ti Ge Ge Ti Ge Ge Ti Ge Ge Ti Ge Ge Ti Ge Ge Ti Ge Ge Ti Ge Ge Ti Ge Ge Ti Ge Ge Ti Ge Ge Ti Ge Ge Ti Ge Ge Ti Ge Ge Ti Ge Ge", "substrate_atoms": 84, "positions_from_the_learned_potential_A": [[-8.37, -8.37, 6.7], [-6.28, -6.28, 6.59], [-6.28, -6.28, 9.56], [-8.37, -8.37, 9.6], [-8.37, -8.37, 12.54], [-6.28, -6.28, 12.54], [-6.28, -6.28, 15.5], [-8.37, -8.37, 15.5], [-8.37, -8.37, 18.46], [-6.28, -6.28, 18.46], [-6.28, -6.28, 21.32], [-8.42, -8.38, 21.39], [-8.39, -8.27, 24.32], [-6.28, -6.29, 24.08], [-8.37, -4.19, 6.7], [-6.28, -2.09, 6.59], [-6.28, -2.09, 9.56], [-8.37, -4.19, 9.6], [-8.37, -4.19, 12.54], [-6.28, -2.09, 12.54], [-6.28, -2.09, 15.5], [-8.37, -4.19, 15.5], [-8.37, -4.19, 18.46], [-6.28, -2.09, 18.46], [-6.27, -2.13, 21.45], [-8.41, -4.16, 21.38], [-8.37, -4.24, 24.29], [-6.24, -2.32, 24.45], [-4.19, -8.37, 6.7], [-10.47, -6.28, 6.59], [-10.47, -6.28, 9.56], [-4.19, -8.37, 9.6], [-4.19, -8.37, 12.54], [-2.09, -6.28, 12.54], [-2.09, -6.28, 15.5], [-4.19, -8.37, 15.5], [-4.19, -8.37, 18.46], [-2.09, -6.28, 18.46], [-2.09, -6.28, 21.39], [-4.15, -8.39, 21.38], [-4.19, -8.32, 24.3], [-2.1, -6.27, 24.41], [-4.19, -4.19, 6.7], [-2.09, -2.09, 6.59], [-2.09, -2.09, 9.56], [-4.19, -4.19, 9.6], [-4.19, -4.19, 12.54], [-2.09, -2.09, 12.54], [-2.09, -2.09, 15.5], [-4.19, -4.19, 15.5], [-4.19, -4.19, 18.46], [-2.09, -2.09, 18.46], [-2.1, -2.06, 21.44], [-4.15, -4.17, 21.39], [-4.18, -4.29, 24.32], [-2.11, -1.98, 24.54], [-4.19, -0.0, 6.7], [-6.28, -10.47, 6.59], [-6.28, -10.47, 9.56], [-4.19, -0.0, 9.6], [-4.19, -0.0, 12.54], [-6.28, -10.47, 12.54], [-6.28, -10.47, 15.5], [-4.19, -0.0, 15.5], [-4.19, -0.0, 18.46], [-6.28, -10.47, 18.46], [-6.29, -10.42, 21.45], [-8.37, -12.56, 21.46], [-8.37, -12.55, 24.41], [-6.32, -10.23, 24.45], [-8.37, -0.0, 6.7], [-10.47, -10.47, 6.59], [-10.47, -10.47, 9.56], [-0.0, -0.0, 9.6], [0.0, 0.0, 12.54], [-10.47, -10.47, 12.54], [-10.47, -10.47, 15.5], [0.0, 0.0, 15.5], [0.0, 0.0, 18.46], [-10.47, -10.47, 18.46], [-10.46, -10.49, 21.44], [-4.19, -12.56, 21.47], [-12.56, -12.56, 24.42], [-10.45, -10.57, 24.52], [-8.37, -10.02, 38.04], [-11.23, -9.92, 38.21], [-5.53, -10.13, 38.2], [-10.46, -11.28, 35.99], [-3.52, -8.79, 35.96], [-4.85, -11.26, 35.96], [-4.18, -10.03, 33.79], [-6.95, -10.03, 33.8], [-9.78, -10.03, 33.8], [-10.47, -8.76, 31.61], [-11.84, -11.24, 31.64], [-4.89, -8.79, 31.62], [-8.36, -10.03, 29.42], [-11.16, -9.96, 29.37], [-5.59, -10.08, 29.42], [-6.33, -8.89, 27.26], [-3.64, -8.59, 27.24], [-4.8, -11.4, 27.27], [-4.18, -12.53, 38.04], [-7.04, -12.43, 38.21], [-5.53, -0.08, 38.2], [-2.09, -1.23, 35.99], [-7.7, -11.3, 35.96], [-4.85, -1.21, 35.96], [-8.36, -12.54, 33.79], [-11.13, -12.54, 33.8], [-5.6, -12.54, 33.8], [-6.26, -11.3, 31.63], [-3.53, -1.26, 31.61], [-9.02, -11.26, 31.61], [-4.18, -12.54, 29.57], [-2.74, -0.04, 29.45], [-9.81, -12.47, 29.44], [-10.46, -11.22, 27.2], [-7.54, -11.44, 27.27], [-5.02, -1.07, 27.27], [-8.37, -5.0, 38.04], [-2.85, -4.9, 38.21], [-5.53, -5.1, 38.2], [-2.09, -6.26, 35.99], [-3.52, -3.77, 35.96], [-4.85, -6.23, 35.96], [-4.18, -5.0, 33.79], [-6.95, -5.0, 33.8], [-9.78, -5.01, 33.8], [-2.08, -3.76, 31.61], [-3.5, -6.26, 31.64], [-4.86, -3.75, 31.59], [-8.34, -5.02, 29.52], [-2.77, -5.04, 29.41], [-5.58, -5.03, 29.39], [-6.23, -3.62, 27.25], [-3.43, -3.81, 27.27], [-4.96, -6.22, 27.16], [-4.18, -2.49, 38.04], [-7.04, -2.39, 38.21], [-1.34, -2.59, 38.2], [-6.28, -3.74, 35.99], [-7.7, -1.26, 35.96], [-9.03, -3.72, 35.96], [-8.36, -2.49, 33.79], [-2.76, -2.49, 33.8], [-5.6, -2.49, 33.8], [-6.28, -1.22, 31.63], [-7.66, -3.74, 31.63], [-0.7, -1.28, 31.63], [-4.2, -2.48, 29.42], [-6.96, -2.45, 29.43], [-1.39, -2.56, 29.37], [-2.11, -1.3, 27.21], [-7.75, -1.16, 27.28], [-8.9, -3.97, 27.23], [-4.18, -7.51, 38.04], [-7.04, -7.41, 38.21], [-9.71, -7.62, 38.2], [-6.28, -8.77, 35.99], [-7.7, -6.28, 35.96], [-9.03, -8.75, 35.96], [-8.36, -7.51, 33.79], [-2.76, -7.51, 33.8], [-5.6, -7.52, 33.8], [-6.27, -6.26, 31.62], [-7.69, -8.77, 31.6], [-9.05, -6.27, 31.64], [-4.21, -7.49, 29.51], [-6.97, -7.48, 29.39], [-9.78, -7.48, 29.4], [-2.1, -6.26, 27.13], [-7.59, -6.31, 27.16], [-9.13, -8.71, 27.26]], "relaxed_positions_A": [[-8.37, -8.37, 6.7], [-6.28, -6.28, 6.59], [-6.28, -6.28, 9.56], [-8.37, -8.37, 9.6], [-8.37, -8.37, 12.54], [-6.28, -6.28, 12.54], [-6.28, -6.28, 15.5], [-8.37, -8.37, 15.5], [-8.37, -8.37, 18.46], [-6.28, -6.28, 18.46], [-6.28, -6.28, 21.31], [-8.41, -8.38, 21.39], [-8.36, -8.29, 24.33], [-6.28, -6.28, 24.06], [-8.37, -4.19, 6.7], [-6.28, -2.09, 6.59], [-6.28, -2.09, 9.56], [-8.37, -4.19, 9.6], [-8.37, -4.19, 12.54], [-6.28, -2.09, 12.54], [-6.28, -2.09, 15.5], [-8.37, -4.19, 15.5], [-8.37, -4.19, 18.46], [-6.28, -2.09, 18.46], [-6.28, -2.13, 21.45], [-8.41, -4.17, 21.39], [-8.35, -4.26, 24.33], [-6.28, -2.28, 24.42], [-4.19, -8.37, 6.7], [-10.47, -6.28, 6.59], [-10.47, -6.28, 9.56], [-4.19, -8.37, 9.6], [-4.19, -8.37, 12.54], [-2.09, -6.28, 12.54], [-2.09, -6.28, 15.5], [-4.19, -8.37, 15.5], [-4.19, -8.37, 18.46], [-2.09, -6.28, 18.46], [-2.09, -6.28, 21.39], [-4.15, -8.39, 21.39], [-4.21, -8.29, 24.33], [-2.09, -6.28, 24.43], [-4.19, -4.19, 6.7], [-2.09, -2.09, 6.59], [-2.09, -2.09, 9.56], [-4.19, -4.19, 9.6], [-4.19, -4.19, 12.54], [-2.09, -2.09, 12.54], [-2.09, -2.09, 15.5], [-4.19, -4.19, 15.5], [-4.19, -4.19, 18.46], [-2.09, -2.09, 18.46], [-2.1, -2.07, 21.44], [-4.15, -4.17, 21.39], [-4.2, -4.27, 24.34], [-2.11, -2.0, 24.53], [-4.19, -0.0, 6.7], [-6.28, -10.47, 6.59], [-6.28, -10.47, 9.56], [-4.19, -0.0, 9.6], [-4.19, 0.0, 12.54], [-6.28, -10.47, 12.54], [-6.28, -10.47, 15.5], [-4.19, 0.0, 15.5], [-4.19, 0.0, 18.46], [-6.28, -10.47, 18.46], [-6.28, -10.43, 21.44], [-8.37, -12.56, 21.46], [-8.37, -12.56, 24.44], [-6.28, -10.27, 24.41], [-8.37, -0.0, 6.7], [-10.47, -10.47, 6.59], [-10.47, -10.47, 9.56], [-0.0, -0.0, 9.6], [0.0, 0.0, 12.54], [-10.47, -10.47, 12.54], [-10.47, -10.47, 15.5], [0.0, 0.0, 15.5], [0.0, 0.0, 18.46], [-10.47, -10.47, 18.46], [-10.46, -10.49, 21.44], [-4.19, -12.56, 21.45], [-12.56, -12.56, 24.39], [-10.45, -10.55, 24.52], [-8.37, -10.03, 38.16], [-11.23, -9.93, 38.32], [-5.53, -10.14, 38.31], [-10.47, -11.29, 36.1], [-3.52, -8.8, 36.07], [-4.85, -11.27, 36.07], [-4.18, -10.03, 33.9], [-6.95, -10.03, 33.91], [-9.79, -10.04, 33.91], [-10.47, -8.77, 31.69], [-11.84, -11.28, 31.75], [-4.9, -8.79, 31.73], [-8.33, -10.06, 29.49], [-11.16, -10.0, 29.46], [-5.56, -10.09, 29.51], [-6.27, -8.99, 27.29], [-3.51, -8.67, 27.33], [-4.83, -11.45, 27.31], [-4.19, -12.54, 38.16], [-7.04, -12.44, 38.32], [-5.53, -0.09, 38.31], [-2.1, -1.24, 36.1], [-7.71, -11.31, 36.07], [-4.85, -1.22, 36.07], [-8.37, -12.55, 33.9], [-11.14, -12.55, 33.91], [-5.6, -12.55, 33.91], [-6.26, -11.31, 31.72], [-3.51, -1.27, 31.71], [-9.05, -11.26, 31.71], [-4.18, -12.55, 29.64], [-2.78, -0.02, 29.48], [-9.77, -12.51, 29.48], [-10.46, -11.17, 27.2], [-7.57, -11.44, 27.28], [-4.98, -1.09, 27.28], [-8.37, -5.01, 38.16], [-2.86, -4.91, 38.32], [-5.53, -5.11, 38.31], [-2.1, -6.26, 36.1], [-3.52, -3.78, 36.07], [-4.85, -6.24, 36.07], [-4.18, -5.01, 33.9], [-6.95, -5.01, 33.91], [-9.79, -5.01, 33.91], [-2.08, -3.77, 31.69], [-3.5, -6.28, 31.74], [-4.89, -3.77, 31.68], [-8.35, -5.02, 29.59], [-2.8, -5.04, 29.46], [-5.57, -5.06, 29.38], [-6.28, -3.54, 27.28], [-3.54, -3.85, 27.32], [-4.92, -6.51, 27.12], [-4.19, -2.5, 38.16], [-7.04, -2.4, 38.32], [-1.34, -2.6, 38.31], [-6.28, -3.75, 36.1], [-7.71, -1.26, 36.07], [-9.04, -3.73, 36.07], [-8.37, -2.5, 33.9], [-2.77, -2.5, 33.91], [-5.6, -2.5, 33.91], [-6.29, -1.23, 31.72], [-7.65, -3.74, 31.73], [-0.72, -1.26, 31.75], [-4.22, -2.48, 29.49], [-7.0, -2.45, 29.51], [-1.39, -2.54, 29.46], [-2.1, -1.37, 27.21], [-7.73, -1.09, 27.32], [-9.05, -3.87, 27.33], [-4.19, -7.52, 38.16], [-7.04, -7.42, 38.32], [-9.72, -7.62, 38.31], [-6.28, -8.78, 36.1], [-7.71, -6.29, 36.07], [-9.04, -8.75, 36.07], [-8.37, -7.52, 33.9], [-2.77, -7.52, 33.91], [-5.6, -7.53, 33.91], [-6.28, -6.27, 31.7], [-7.67, -8.76, 31.68], [-9.06, -6.26, 31.74], [-4.21, -7.52, 29.59], [-6.98, -7.48, 29.39], [-9.75, -7.49, 29.46], [-2.09, -6.27, 27.13], [-7.63, -6.03, 27.12], [-9.02, -8.69, 27.32]], "largest_force_eV_per_A": 0.059}, "run_times": ["structure search with the learned potential PET-MAD and D3 (174 atoms): 184 s on 16 vCPUs (AMD EPYC).", "r²SCAN+rVV10 potentials and edges of a bulk crystal in our DFT code (2 atoms): 9 s on 16 vCPUs (AMD EPYC).", "HSE06 band edges of a bulk crystal in our DFT code (2 atoms): 5 s on 16 vCPUs (AMD EPYC).", "r²SCAN+rVV10 relaxation of a slab in our DFT code, 3 runs (84 to 174 atoms): 98 to 1,320 s each on 16 vCPUs (AMD EPYC).", "r²SCAN+rVV10 single point of a slab in our DFT code (174 atoms): 623 s on 60 vCPUs (Intel Xeon).", "r²SCAN+rVV10 single point of a slab in our DFT code, 2 runs (84 to 90 atoms): 131 to 157 s each on 16 vCPUs (AMD EPYC)."]}